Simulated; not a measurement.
{"subject": "a clean grain boundary", "material": "TiC (rock salt)", "boundary": "Σ19 (331)[1-10] symmetric tilt boundary", "method": "Plane-wave PAW DFT in our DFT code, at 0 K, without vibrations or spin–orbit coupling. The cell is a periodic bicrystal of 48 atoms, with two equivalent boundaries about 12 Å apart. r²SCAN relaxed its atoms (to 0.01 eV/Å, from a shaken start in place of the program's test for saddles) and its third vector, with the other two held at r²SCAN's bulk lattice. The boundary's energy is the bicrystal's excess over the perfect crystal, on the same k-points in the plane. The work of separation is the energy to part one boundary into two faces in 2 times its repeat, so it has no plastic work and no larger reconstruction. The faces are as the cut leaves them, and may keep part of the boundary. They may also be rough, or rebuild within that repeat as they relax. r²SCAN relaxed the faces on a coarser mesh, and their energy is on one as fine as the bicrystal's. Wherever its k-points in the plane aren't the bicrystal's, the work counts from a further single point of the bicrystal on them. The values in PBEsol and RPBE are single points on r²SCAN's structures, scaled evenly to each method's own bulk volume. The bicrystal's mesh has 168 k-points, a Gaussian smearing of 0.15 eV is extrapolated to none, and the smooth cutoff's middle is 450 eV in r²SCAN, 450 eV in PBEsol and 450 eV in RPBE. The search for lower electronic states was on for these energies.", "search": "Potentials only proposed the structures. 409 trials, many with annealing, varied the grains' slide and the boundary's number of atoms, in repeats of up to 2 coincidence cells, at the crystal's own composition. Most ran on the learned potential NEP89, and the learned potential PET-MAD ranked the best. The first two searches, which were independent, ended on the same energy. r²SCAN relaxed 2 candidates, and this is the lowest that ended soundly, or the simplest within 0.003 J/m² plus 0.7% of it. The cut is the weaker in r²SCAN of the two weakest that the potential found in 462 trials, in the boundary's own repeat and a larger one. It tried flat and wavy cuts, and others from annealing which side each atom goes to, on a fitted count of broken bonds.", "lab_check": "Our energies of conducting compounds' boundaries have no lab check, as we found no usable measurement.", "our_tests": "These are of samples from all our crystals. Of 62 boundaries searched again, about three times as long and from other seeds, 4 fell by 3 to 5% in energy and no other by over 1%. In 30, grains 1.7 times as thick changed the energy by 1.3% on average (at most 6.5%), and the excess volume by 0.03 Å (10% of its mean). Relaxing 13 again, with no symmetry and the program's own tolerances and test for saddles, left 12 within 0.5%, while one grain of the other transformed. On six, VASP's r²SCAN was within 3% of our DFT code's in the work of separation, and in the energy within 4%, or 0.003 J/m² for a twin of 0.02.", "doubts": ["Its work of separation is an upper bound, as a larger repeat or a further search may find a weaker cut."], "geometry": {"relation": "The upper grain is the lower one turned by 180° about the boundary's normal.", "disorientation_deg": 26.5, "lower_grain's_directions": {"x": "[1-10]", "y": "[11-6]"}, "r²SCAN_lattice_constants_A": [4.328, 4.328, 4.328], "in_series": ["symmetric tilt about [1-10], at 153.5° (the tilt angle, which is 0° on (001))"]}, "boundary_energy_J_m2": {"r²SCAN": 2.05, "PBEsol": 2.072, "RPBE": 1.728}, "work_of_separation_J_m2": {"r²SCAN": 3.8, "PBEsol": 4.02, "RPBE": 3.04}, "agreement": "The methods agree on the sign of the boundary's energy, and span 17% of r²SCAN's value. The methods agree on the sign of the work of separation, and span 26% of r²SCAN's value.", "r²SCAN_plain_faces": {"about": "r²SCAN relaxed the perfect crystal's slab, 14 Å thick or more and in its smallest repeat, at the flat cut on this plane that the potential found weakest. Where the grains' planes differ, it's the mean of their two slabs. They weren't rebuilt, and here lie well above the faces that the boundary's own cut leaves. The work to those faces is the work of that cleaving less the boundary's energy.", "work_of_cleaving_the_perfect_crystal_J_m2": 9.07, "work_of_separation_to_those_faces_J_m2": 7.02}, "r²SCAN_form": {"about": "A bond joins unlike atoms within 2.7 Å, so any between like atoms go uncounted. An atom is disturbed if its nearest shells, of twelve or more atoms, lie, as a root mean square, over a tenth of the shortest bond from their places in either grain. A hole's radius is the distance from its middle to the nearest nucleus. Counts are for one boundary.", "excess_volume_A3_per_A2": 0.34, "repeat_in_coincidence_cells": 1, "repeat's_area_A2": 20.4, "the_boundary's_plane_is": "no mirror or glide plane", "disturbed_atoms_per_nm2": 53.9, "net_bonds_missing_per_nm2": 19.6, "bonds_cut_in_separation_per_nm2": 22.0, "shortest_distances_A": {"bicrystal": {"C–C": 1.35, "C–Ti": 2.02, "Ti–Ti": 2.8}, "bulk": {"C–C": 3.06, "C–Ti": 2.16, "Ti–Ti": 3.06}}, "roomiest_hole's_radius_A": {"bicrystal": 2.1, "bulk": 1.87}}, "r²SCAN_sites": {"about": "The 12 most disturbed of the boundary's unlike sites, and then the bulk's.", "columns": ["element", "height_over_the_boundary_A", "in_each_repeat", "bonds", "shortest_bond_A", "mean_bond_A", "voronoi_volume_A3", "bader_charge_e"], "rows": [["C", -0.27, 1, 4, 2.05, 2.27, 10.7, -1.1], ["Ti", -1.26, 1, 4, 2.02, 2.05, 12.0, 1.5], ["C", 0.84, 1, 4, 2.05, 2.16, 9.6, -1.05], ["Ti", 1.49, 1, 5, 2.04, 2.11, 12.1, 1.59], ["Ti", 0.23, 1, 5, 2.05, 2.18, 11.9, 1.62], ["C", -1.39, 1, 6, 2.09, 2.2, 10.8, -1.92], ["C", 1.7, 1, 6, 2.14, 2.2, 10.7, -1.91], ["Ti", -2.01, 1, 6, 2.1, 2.24, 11.1, 1.76], ["C", -2.54, 1, 6, 2.02, 2.13, 9.7, -1.86], ["Ti", 2.4, 1, 6, 2.1, 2.17, 10.1, 1.77], ["C", 2.8, 1, 6, 2.04, 2.14, 9.8, -1.85], ["Ti", -3.0, 1, 6, 2.12, 2.18, 10.3, 1.78], ["Ti", "bulk", null, 6, 2.16, 2.16, 10.1, 1.79], ["C", "bulk", null, 6, 2.16, 2.16, 10.1, -1.79]]}, "r²SCAN_other_forms": [{"repeat_in_coincidence_cells": 1, "boundary_energy_J_m2": 2.795, "excess_volume_A3_per_A2": 0.25}], "r²SCAN_structure": {"about": "The relaxed bicrystal, in Cartesian Å. One boundary lies at z = 12.25, and the other at about 0.", "cell": [[3.06, 0.0, 0.0], [-1.53, 6.669, 0.0], [0.0, 0.0, 24.505]], "atoms": ["Ti 0.77 1.98 0.23", "C 0.77 0.03 0.84", "Ti -0.77 4.63 1.49", "C 2.30 2.51 1.70", "Ti 2.30 0.42 2.40", "C 0.77 4.97 2.80", "Ti 0.77 2.85 3.31", "C 0.77 0.77 3.79", "Ti -0.77 5.32 4.37", "C 2.30 3.22 4.78", "Ti 2.30 1.12 5.31", "C 0.77 5.68 5.80", "Ti 0.77 3.58 6.29", "C 0.77 1.47 6.77", "Ti -0.77 6.03 7.28", "C -0.77 3.94 7.78", "Ti 2.30 1.82 8.21", "C 0.77 6.39 8.84", "Ti 0.77 4.31 9.25", "C 0.77 2.17 9.72", "Ti 0.77 0.04 10.24", "C -0.77 4.63 10.86", "Ti 2.30 2.54 10.99", "C 2.30 0.74 11.98", "Ti 0.77 4.69 12.48", "C 0.77 6.64 13.09", "Ti 2.30 2.03 13.74", "C -0.77 4.16 13.95", "Ti -0.77 6.25 14.65", "C 0.77 1.70 15.05", "Ti 0.77 3.82 15.56", "C 0.77 5.90 16.05", "Ti 2.30 1.35 16.62", "C -0.77 3.45 17.03", "Ti -0.77 5.55 17.56", "C 0.77 0.99 18.05", "Ti 0.77 3.09 18.54", "C 0.77 5.20 19.03", "Ti 2.30 0.64 19.53", "C 2.30 2.73 20.04", "Ti -0.77 4.85 20.46", "C 0.77 0.28 21.09", "Ti 0.77 2.36 21.51", "C 0.77 4.50 21.97", "Ti 0.77 6.63 22.49", "C 2.30 2.04 23.11", "Ti -0.77 4.13 23.24", "C -0.77 5.93 24.24"]}, "notes_on_the_results": {"doubts": ["In r²SCAN, PBEsol and RPBE the cleaved cell is spin-polarised."]}, "run_times": ["search for the boundary's low forms, on the learned potential NEP89 (in LAMMPS) and the learned potential PET-MAD, 2 runs: 376 to 390 s each on 16 vCPUs (Intel Xeon).", "r²SCAN relaxation of the bulk, in our DFT code (2 atoms): 14 s on 16 vCPUs (AMD EPYC).", "r²SCAN relaxation of one form of the boundary, with single points of it and of the perfect crystal, in our DFT code, 2 runs (48 atoms): 149 to 183 s each on 16 vCPUs (AMD EPYC 9755, Intel Xeon 6975P-C).", "r²SCAN single points of the bicrystal and the perfect crystal, in our DFT code, 2 runs (48 atoms): 547 to 795 s each on 16 vCPUs (Intel Xeon).", "search for the weakest cut, on the learned potential PET-MAD, 2 runs (48 to 96 atoms): 56 to 157 s each on 16 vCPUs (AMD EPYC).", "r²SCAN relaxation and single point of the cleaved cell, in our DFT code, 3 runs (30 to 48 atoms): 1,089 to 1,823 s each on 16 vCPUs (AMD EPYC, Intel Xeon).", "search for the weakest cut, by annealing on broken bonds and then on the learned potential PET-MAD, 2 runs (48 to 96 atoms): 113 to 285 s each on 16 vCPUs (AMD EPYC).", "r²SCAN relaxation and single point of the cleaved cell, in our DFT code, 2 runs (96 atoms): 122 to 127 s each on one H100.", "r²SCAN single point of the bicrystal, on the k-points of its wider cleaved cell, in our DFT code (48 atoms): 25 s on one H100.", "PBEsol relaxation of the bulk, in our DFT code (2 atoms): 14 s on 16 vCPUs (AMD EPYC).", "PBEsol single points of the bicrystal and the perfect crystal, in our DFT code (48 atoms): 185 s on 16 vCPUs (Intel Xeon).", "PBEsol single point of the cleaved cell, in our DFT code (96 atoms): 36 s on one H100.", "PBEsol single point of the bicrystal, on the k-points of its wider cleaved cell, in our DFT code (48 atoms): 16 s on one H100.", "RPBE relaxation of the bulk, in our DFT code (2 atoms): 12 s on 16 vCPUs (AMD EPYC).", "RPBE single points of the bicrystal and the perfect crystal, in our DFT code (48 atoms): 262 s on 16 vCPUs (Intel Xeon).", "RPBE single point of the cleaved cell, in our DFT code (96 atoms): 58 s on one H100.", "RPBE single point of the bicrystal, on the k-points of its wider cleaved cell, in our DFT code (48 atoms): 17 s on one H100.", "search for the perfect crystal's weakest flat cut, on the learned potential PET-MAD (30 atoms): 22 s on 8 vCPUs (AMD EPYC)."]}